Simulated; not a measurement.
{"series": "Thermal ALD from Ni(Me-amd)2 and Al(CH3)2Cl and then H2", "what_changes": "the film or its face", "about": "These values are gathered from the members' own records, and the series may have further members that aren't given here. A pair of members is compared in the methods that have both. The methods disagree on it if two put it in opposite orders, each by more than any stated margin, and it's otherwise too close to tell if one is within that margin. Signs are counted likewise. A percentage is null where the mean size is within the margin. Agreement between methods doesn't show that they're right.", "quantities": [{"quantity": "the lowest temperature at which the precursor by itself goes on depositing its metal, or a carbide, nitride, oxide or phosphide of it, in K", "methods_and_checks": ["Our own mean-field simulations of thermal ALD on one face of the film, every 25 °C from 50 to 650 °C, with rate constants from plane-wave DFT: rev-vdW-DF2's structures and vibrations, and each functional's single points. Doses are 10 Pa of the precursor for 2 s and 100 Pa of each co-reactant for 10 s. optB88-vdW is close kin to rev-vdW-DF2, and RPBE has no dispersion, which can give a molecule a false barrier to landing. The model has only the film's own surface and buries free carbon only where a quantity says so, so it can miss the decomposition that ends a real window. It assumes that by-products never return, so that an uphill cycle can run, that a dose of Si or B limits itself, and that just one layer of a compound film can react in a cycle, and mixes freely. It also assumes that H and a co-reactant's own species don't crowd the precursor's, though in DFT's layers they do. Many windows rest on that, so a note gives rev-vdW-DF2's value with shared crowding where it differs. Each cycle has its own list of steps, whose choice can change a carbon-bearing precursor's growth hundreds of times, and decide whether there is any. A full layer can jam, since a step's products need their whole size in it, which can give a false lack of growth. Growth can be very sensitive to those sizes: making one residue 7% smaller cut one cycle's a hundredfold, and giving fragments that differ only in H their own sizes, in place of one, moved some onsets by over 200 K, in several functionals alike. Growth counts as the film's where it's near its composition, the precursor doesn't go on depositing with its residues, and no one foreign solid stays favoured, with over one atom a nm² of its foreign elements on the face, through all the doses (in unlimited growth, the precursor's) of the last cycle, or of most of the last ones where they swing. One usually is after some dose, so a real film may be impure. Growth doesn't count as self-limited where a longer dose of the precursor, or of a co-reactant with Al or Zn, was found to raise the deposit steeply, to several layers. All four functionals put every checked deposition from a halide, a carbonyl or RuO4 too far uphill, by about half of its enthalpy's mean size, so a lack of growth, or etching, may be false even where they agree. This model missed our pass mark against published processes (70% of each outcome right, and temperatures within 50 K, better than guessing their median and 75% in order). So did an earlier version, whose cases guided its changes. It ran at its own doses, on flat faces, and is fitted to no case, but wasn't built blind to any. Growth counted, self-limited or not, at any temperature that the paper tried, unless one foreign solid stayed favoured. The figures are rev-vdW-DF2's. Its new cases are too few for a pass. Of 6 processes that grew the metal, it grew it in 3, but all of those are just old cases with one more dose. In 6 that grew an oxide or a nitride, it grew no metal, but nothing else either. For 7 precursors, its temperatures of decomposition were a mean 219 K from the published ones (42% of the absolute temperature; +162 K with its sign), or 120 K (23%; +40 K) if their carbon can become graphite, against 85 K for guessing their median. Many of the published ones are only upper bounds, and one is disputed. On the old cases, which are no test of the changes, it grew the metal in 19 of the 24 that did (RPBE in 4, and rev-vdW-DF2 in 2 if every adsorbate crowds every other), and wrongly in 3 of the 11 that didn't. It was off by 78 K (16%; +58 K) in 18 lowest reported temperatures of growth, against 47 K for guessing, and by 267 K (50%; +255 K) in 8 of decomposition, or 126 K (24%; +37 K) with graphite, against 86 K. Temperatures outside 50 to 650 °C count as those ends, and without graphite 9 of the 15 precursors didn't decompose below 650 °C. Most of the processes that grew the metal burn the ligands of Ru, Rh or Ir, and none confirms the model's growth from a chloride, or of a silicide or an aluminide. The model also missed our pass mark on published processes for Co, Cu, Ni, Pt, W and four nitrides, with no silicide or aluminide among them. They were listed beforehand, but the model was then changed after runs on closely related cycles, and a few weren't calculated. In rev-vdW-DF2 it grew the metal in 13 of 15 that did (7 if every adsorbate crowds every other, and 4 in RPBE), though two of those were only a Cu precursor's own decomposition. The count stayed at 13 until more of nitrogen's steps were added, which made it 14, but that came after these results had been seen, so the gain is no test. It grew the metal in just 2 of 12 more that had been set aside as poorer tests. It grew a conducting nitride in 2 of 10 that did, and only from 450 °C. Of 28 that gave an oxide, another nitride or nothing, it wrongly grew the conductor in 11 (4 with that crowding), and nothing in 14. With O₂ or O₃ as the only co-reactant, all 12 processes of Co, Cu, Ni and W really gave oxides, but it gave the metal in 7. It was off by a mean 122 K (23% of the absolute temperature; +89 K with its sign) in 11 lowest reported temperatures of growth, most of all on the nitrides, against 79 K for guessing their median. In 11 temperatures of decomposition, many only bounds and none on Cu or Ni, it was off by 264 K (51%; +264 K), or 135 K (26%; +84 K) with graphite, against 66 K. Those figures count as 650 °C the 2 that didn't grow below that, and the 7 that didn't decompose (1 with graphite)."], "members": [{"member": "NiAl(100)", "note": "Perhaps lower in rev-vdW-DF2. With shared crowding, 448 K. Any metal from the precursor by itself grows at this compound face's rates, though it would soon cover the face, so such growth may be false. As the precursor lands, a ligand already lets go of much of its hold on the metal, so its binding includes that, and its first barriers aren't those of the whole molecule. Whether a search finds such a form is partly chance, and can make similar precursors' binding differ by over 2 eV. The precursor's carbon has no sink in the model's main runs, so any that stays shuts the face, and limits the growth by assumption. A lack of deposition by the precursor alone, or a window's upper end, is therefore no sign that it's stable. In the other limit, if its carbon can also become graphite with no barrier, which may be too easy, the precursor alone first goes on depositing at 50 °C in rev-vdW-DF2. Only bare C atoms and chains become graphite, so any other fragments can jam the face, and delay that by over 100 K.", "r²SCAN+rVV10": 373.0, "optB88-vdW": 348.0, "RPBE": 348.0}, {"member": "NiAl(110)", "note": "With shared crowding, 398 K. Any metal from the precursor by itself grows at this compound face's rates, though it would soon cover the face, so such growth may be false. As the precursor lands, a ligand already lets go of much of its hold on the metal, so its binding includes that, and its first barriers aren't those of the whole molecule. Whether a search finds such a form is partly chance, and can make similar precursors' binding differ by over 2 eV. The precursor's carbon has no sink in the model's main runs, so any that stays shuts the face, and limits the growth by assumption. A lack of deposition by the precursor alone, or a window's upper end, is therefore no sign that it's stable. In the other limit, if its carbon can also become graphite with no barrier, which may be too easy, the precursor alone first goes on depositing at 75 °C in rev-vdW-DF2. Only bare C atoms and chains become graphite, so any other fragments can jam the face, and delay that by over 100 K.", "rev-vdW-DF2": 348.0, "r²SCAN+rVV10": 598.0, "optB88-vdW": 398.0, "RPBE": 473.0}, {"member": "Ni₂Al₃(10-11)", "note": "No temperature can be given in r²SCAN+rVV10 and optB88-vdW. With shared crowding, none. Any metal from the precursor by itself grows at this compound face's rates, though it would soon cover the face, so such growth may be false. As the precursor lands, a ligand already lets go of much of its hold on the metal, so its binding includes that, and its first barriers aren't those of the whole molecule. Whether a search finds such a form is partly chance, and can make similar precursors' binding differ by over 2 eV. The precursor's carbon has no sink in the model's main runs, so any that stays shuts the face, and limits the growth by assumption. A lack of deposition by the precursor alone, or a window's upper end, is therefore no sign that it's stable. In the other limit, if its carbon can also become graphite with no barrier, which may be too easy, the precursor alone first goes on depositing at 100 °C in rev-vdW-DF2. Only bare C atoms and chains become graphite, so any other fragments can jam the face, and delay that by over 100 K. Near or below the simulated amounts of C* and N*, DFT's layers rebuild the face or react, so their saturation is unsure, and a real face may go on reacting.", "rev-vdW-DF2": 373.0, "RPBE": 373.0}]}, {"quantity": "the lowest temperature at which one dose of the precursor by itself leaves a C atom a nm² in broken ligands, in K", "methods_and_checks": ["Our own mean-field simulations of thermal ALD on one face of the film, every 25 °C from 50 to 650 °C, with rate constants from plane-wave DFT: rev-vdW-DF2's structures and vibrations, and each functional's single points. Doses are 10 Pa of the precursor for 2 s and 100 Pa of each co-reactant for 10 s. optB88-vdW is close kin to rev-vdW-DF2, and RPBE has no dispersion, which can give a molecule a false barrier to landing. The model has only the film's own surface and buries free carbon only where a quantity says so, so it can miss the decomposition that ends a real window. It assumes that by-products never return, so that an uphill cycle can run, that a dose of Si or B limits itself, and that just one layer of a compound film can react in a cycle, and mixes freely. It also assumes that H and a co-reactant's own species don't crowd the precursor's, though in DFT's layers they do. Many windows rest on that, so a note gives rev-vdW-DF2's value with shared crowding where it differs. Each cycle has its own list of steps, whose choice can change a carbon-bearing precursor's growth hundreds of times, and decide whether there is any. A full layer can jam, since a step's products need their whole size in it, which can give a false lack of growth. Growth can be very sensitive to those sizes: making one residue 7% smaller cut one cycle's a hundredfold, and giving fragments that differ only in H their own sizes, in place of one, moved some onsets by over 200 K, in several functionals alike. Growth counts as the film's where it's near its composition, the precursor doesn't go on depositing with its residues, and no one foreign solid stays favoured, with over one atom a nm² of its foreign elements on the face, through all the doses (in unlimited growth, the precursor's) of the last cycle, or of most of the last ones where they swing. One usually is after some dose, so a real film may be impure. Growth doesn't count as self-limited where a longer dose of the precursor, or of a co-reactant with Al or Zn, was found to raise the deposit steeply, to several layers. All four functionals put every checked deposition from a halide, a carbonyl or RuO4 too far uphill, by about half of its enthalpy's mean size, so a lack of growth, or etching, may be false even where they agree. This model missed our pass mark against published processes (70% of each outcome right, and temperatures within 50 K, better than guessing their median and 75% in order). So did an earlier version, whose cases guided its changes. It ran at its own doses, on flat faces, and is fitted to no case, but wasn't built blind to any. Growth counted, self-limited or not, at any temperature that the paper tried, unless one foreign solid stayed favoured. The figures are rev-vdW-DF2's. Its new cases are too few for a pass. Of 6 processes that grew the metal, it grew it in 3, but all of those are just old cases with one more dose. In 6 that grew an oxide or a nitride, it grew no metal, but nothing else either. For 7 precursors, its temperatures of decomposition were a mean 219 K from the published ones (42% of the absolute temperature; +162 K with its sign), or 120 K (23%; +40 K) if their carbon can become graphite, against 85 K for guessing their median. Many of the published ones are only upper bounds, and one is disputed. On the old cases, which are no test of the changes, it grew the metal in 19 of the 24 that did (RPBE in 4, and rev-vdW-DF2 in 2 if every adsorbate crowds every other), and wrongly in 3 of the 11 that didn't. It was off by 78 K (16%; +58 K) in 18 lowest reported temperatures of growth, against 47 K for guessing, and by 267 K (50%; +255 K) in 8 of decomposition, or 126 K (24%; +37 K) with graphite, against 86 K. Temperatures outside 50 to 650 °C count as those ends, and without graphite 9 of the 15 precursors didn't decompose below 650 °C. Most of the processes that grew the metal burn the ligands of Ru, Rh or Ir, and none confirms the model's growth from a chloride, or of a silicide or an aluminide. The model also missed our pass mark on published processes for Co, Cu, Ni, Pt, W and four nitrides, with no silicide or aluminide among them. They were listed beforehand, but the model was then changed after runs on closely related cycles, and a few weren't calculated. In rev-vdW-DF2 it grew the metal in 13 of 15 that did (7 if every adsorbate crowds every other, and 4 in RPBE), though two of those were only a Cu precursor's own decomposition. The count stayed at 13 until more of nitrogen's steps were added, which made it 14, but that came after these results had been seen, so the gain is no test. It grew the metal in just 2 of 12 more that had been set aside as poorer tests. It grew a conducting nitride in 2 of 10 that did, and only from 450 °C. Of 28 that gave an oxide, another nitride or nothing, it wrongly grew the conductor in 11 (4 with that crowding), and nothing in 14. With O₂ or O₃ as the only co-reactant, all 12 processes of Co, Cu, Ni and W really gave oxides, but it gave the metal in 7. It was off by a mean 122 K (23% of the absolute temperature; +89 K with its sign) in 11 lowest reported temperatures of growth, most of all on the nitrides, against 79 K for guessing their median. In 11 temperatures of decomposition, many only bounds and none on Cu or Ni, it was off by 264 K (51%; +264 K), or 135 K (26%; +84 K) with graphite, against 66 K. Those figures count as 650 °C the 2 that didn't grow below that, and the 7 that didn't decompose (1 with graphite)."], "members": [{"member": "NiAl(100)", "note": "Perhaps lower in rev-vdW-DF2, r²SCAN+rVV10, optB88-vdW and RPBE. Any metal from the precursor by itself grows at this compound face's rates, though it would soon cover the face, so such growth may be false. As the precursor lands, a ligand already lets go of much of its hold on the metal, so its binding includes that, and its first barriers aren't those of the whole molecule. Whether a search finds such a form is partly chance, and can make similar precursors' binding differ by over 2 eV. The precursor's carbon has no sink in the model's main runs, so any that stays shuts the face, and limits the growth by assumption. A lack of deposition by the precursor alone, or a window's upper end, is therefore no sign that it's stable. In the other limit, if its carbon can also become graphite with no barrier, which may be too easy, the precursor alone first goes on depositing at 50 °C in rev-vdW-DF2. Only bare C atoms and chains become graphite, so any other fragments can jam the face, and delay that by over 100 K."}, {"member": "NiAl(110)", "note": "None up to 923 K in RPBE. Perhaps lower in r²SCAN+rVV10. With shared crowding, 398 K. Any metal from the precursor by itself grows at this compound face's rates, though it would soon cover the face, so such growth may be false. As the precursor lands, a ligand already lets go of much of its hold on the metal, so its binding includes that, and its first barriers aren't those of the whole molecule. Whether a search finds such a form is partly chance, and can make similar precursors' binding differ by over 2 eV. The precursor's carbon has no sink in the model's main runs, so any that stays shuts the face, and limits the growth by assumption. A lack of deposition by the precursor alone, or a window's upper end, is therefore no sign that it's stable. In the other limit, if its carbon can also become graphite with no barrier, which may be too easy, the precursor alone first goes on depositing at 75 °C in rev-vdW-DF2. Only bare C atoms and chains become graphite, so any other fragments can jam the face, and delay that by over 100 K.", "rev-vdW-DF2": 348.0, "optB88-vdW": 398.0}, {"member": "Ni₂Al₃(10-11)", "note": "Perhaps lower in rev-vdW-DF2, r²SCAN+rVV10, optB88-vdW and RPBE. Any metal from the precursor by itself grows at this compound face's rates, though it would soon cover the face, so such growth may be false. As the precursor lands, a ligand already lets go of much of its hold on the metal, so its binding includes that, and its first barriers aren't those of the whole molecule. Whether a search finds such a form is partly chance, and can make similar precursors' binding differ by over 2 eV. The precursor's carbon has no sink in the model's main runs, so any that stays shuts the face, and limits the growth by assumption. A lack of deposition by the precursor alone, or a window's upper end, is therefore no sign that it's stable. In the other limit, if its carbon can also become graphite with no barrier, which may be too easy, the precursor alone first goes on depositing at 100 °C in rev-vdW-DF2. Only bare C atoms and chains become graphite, so any other fragments can jam the face, and delay that by over 100 K. Near or below the simulated amounts of C* and N*, DFT's layers rebuild the face or react, so their saturation is unsure, and a real face may go on reacting."}]}, {"quantity": "the lowest temperature at which the precursor by itself goes on depositing if its carbon can also become graphite with no barrier, in K", "methods_and_checks": ["Our own mean-field simulations of thermal ALD on one face of the film, every 25 °C from 50 to 650 °C, with rate constants from plane-wave DFT: rev-vdW-DF2's structures and vibrations, and each functional's single points. Doses are 10 Pa of the precursor for 2 s and 100 Pa of each co-reactant for 10 s. optB88-vdW is close kin to rev-vdW-DF2, and RPBE has no dispersion, which can give a molecule a false barrier to landing. The model has only the film's own surface and buries free carbon only where a quantity says so, so it can miss the decomposition that ends a real window. It assumes that by-products never return, so that an uphill cycle can run, that a dose of Si or B limits itself, and that just one layer of a compound film can react in a cycle, and mixes freely. It also assumes that H and a co-reactant's own species don't crowd the precursor's, though in DFT's layers they do. Many windows rest on that, so a note gives rev-vdW-DF2's value with shared crowding where it differs. Each cycle has its own list of steps, whose choice can change a carbon-bearing precursor's growth hundreds of times, and decide whether there is any. A full layer can jam, since a step's products need their whole size in it, which can give a false lack of growth. Growth can be very sensitive to those sizes: making one residue 7% smaller cut one cycle's a hundredfold, and giving fragments that differ only in H their own sizes, in place of one, moved some onsets by over 200 K, in several functionals alike. Growth counts as the film's where it's near its composition, the precursor doesn't go on depositing with its residues, and no one foreign solid stays favoured, with over one atom a nm² of its foreign elements on the face, through all the doses (in unlimited growth, the precursor's) of the last cycle, or of most of the last ones where they swing. One usually is after some dose, so a real film may be impure. Growth doesn't count as self-limited where a longer dose of the precursor, or of a co-reactant with Al or Zn, was found to raise the deposit steeply, to several layers. All four functionals put every checked deposition from a halide, a carbonyl or RuO4 too far uphill, by about half of its enthalpy's mean size, so a lack of growth, or etching, may be false even where they agree. This model missed our pass mark against published processes (70% of each outcome right, and temperatures within 50 K, better than guessing their median and 75% in order). So did an earlier version, whose cases guided its changes. It ran at its own doses, on flat faces, and is fitted to no case, but wasn't built blind to any. Growth counted, self-limited or not, at any temperature that the paper tried, unless one foreign solid stayed favoured. The figures are rev-vdW-DF2's. Its new cases are too few for a pass. Of 6 processes that grew the metal, it grew it in 3, but all of those are just old cases with one more dose. In 6 that grew an oxide or a nitride, it grew no metal, but nothing else either. For 7 precursors, its temperatures of decomposition were a mean 219 K from the published ones (42% of the absolute temperature; +162 K with its sign), or 120 K (23%; +40 K) if their carbon can become graphite, against 85 K for guessing their median. Many of the published ones are only upper bounds, and one is disputed. On the old cases, which are no test of the changes, it grew the metal in 19 of the 24 that did (RPBE in 4, and rev-vdW-DF2 in 2 if every adsorbate crowds every other), and wrongly in 3 of the 11 that didn't. It was off by 78 K (16%; +58 K) in 18 lowest reported temperatures of growth, against 47 K for guessing, and by 267 K (50%; +255 K) in 8 of decomposition, or 126 K (24%; +37 K) with graphite, against 86 K. Temperatures outside 50 to 650 °C count as those ends, and without graphite 9 of the 15 precursors didn't decompose below 650 °C. Most of the processes that grew the metal burn the ligands of Ru, Rh or Ir, and none confirms the model's growth from a chloride, or of a silicide or an aluminide. The model also missed our pass mark on published processes for Co, Cu, Ni, Pt, W and four nitrides, with no silicide or aluminide among them. They were listed beforehand, but the model was then changed after runs on closely related cycles, and a few weren't calculated. In rev-vdW-DF2 it grew the metal in 13 of 15 that did (7 if every adsorbate crowds every other, and 4 in RPBE), though two of those were only a Cu precursor's own decomposition. The count stayed at 13 until more of nitrogen's steps were added, which made it 14, but that came after these results had been seen, so the gain is no test. It grew the metal in just 2 of 12 more that had been set aside as poorer tests. It grew a conducting nitride in 2 of 10 that did, and only from 450 °C. Of 28 that gave an oxide, another nitride or nothing, it wrongly grew the conductor in 11 (4 with that crowding), and nothing in 14. With O₂ or O₃ as the only co-reactant, all 12 processes of Co, Cu, Ni and W really gave oxides, but it gave the metal in 7. It was off by a mean 122 K (23% of the absolute temperature; +89 K with its sign) in 11 lowest reported temperatures of growth, most of all on the nitrides, against 79 K for guessing their median. In 11 temperatures of decomposition, many only bounds and none on Cu or Ni, it was off by 264 K (51%; +264 K), or 135 K (26%; +84 K) with graphite, against 66 K. Those figures count as 650 °C the 2 that didn't grow below that, and the 7 that didn't decompose (1 with graphite)."], "members": [{"member": "NiAl(100)", "note": "Perhaps lower in rev-vdW-DF2. With shared crowding, 448 K. Any metal from the precursor by itself grows at this compound face's rates, though it would soon cover the face, so such growth may be false. As the precursor lands, a ligand already lets go of much of its hold on the metal, so its binding includes that, and its first barriers aren't those of the whole molecule. Whether a search finds such a form is partly chance, and can make similar precursors' binding differ by over 2 eV. The precursor's carbon has no sink in the model's main runs, so any that stays shuts the face, and limits the growth by assumption. A lack of deposition by the precursor alone, or a window's upper end, is therefore no sign that it's stable. In the other limit, if its carbon can also become graphite with no barrier, which may be too easy, the precursor alone first goes on depositing at 50 °C in rev-vdW-DF2. Only bare C atoms and chains become graphite, so any other fragments can jam the face, and delay that by over 100 K.", "r²SCAN+rVV10": 373.0, "optB88-vdW": 348.0, "RPBE": 348.0}, {"member": "NiAl(110)", "note": "With shared crowding, 398 K. Any metal from the precursor by itself grows at this compound face's rates, though it would soon cover the face, so such growth may be false. As the precursor lands, a ligand already lets go of much of its hold on the metal, so its binding includes that, and its first barriers aren't those of the whole molecule. Whether a search finds such a form is partly chance, and can make similar precursors' binding differ by over 2 eV. The precursor's carbon has no sink in the model's main runs, so any that stays shuts the face, and limits the growth by assumption. A lack of deposition by the precursor alone, or a window's upper end, is therefore no sign that it's stable. In the other limit, if its carbon can also become graphite with no barrier, which may be too easy, the precursor alone first goes on depositing at 75 °C in rev-vdW-DF2. Only bare C atoms and chains become graphite, so any other fragments can jam the face, and delay that by over 100 K.", "rev-vdW-DF2": 348.0, "r²SCAN+rVV10": 598.0, "optB88-vdW": 398.0, "RPBE": 473.0}, {"member": "Ni₂Al₃(10-11)", "note": "No temperature can be given in r²SCAN+rVV10 and optB88-vdW. With shared crowding, none. Any metal from the precursor by itself grows at this compound face's rates, though it would soon cover the face, so such growth may be false. As the precursor lands, a ligand already lets go of much of its hold on the metal, so its binding includes that, and its first barriers aren't those of the whole molecule. Whether a search finds such a form is partly chance, and can make similar precursors' binding differ by over 2 eV. The precursor's carbon has no sink in the model's main runs, so any that stays shuts the face, and limits the growth by assumption. A lack of deposition by the precursor alone, or a window's upper end, is therefore no sign that it's stable. In the other limit, if its carbon can also become graphite with no barrier, which may be too easy, the precursor alone first goes on depositing at 100 °C in rev-vdW-DF2. Only bare C atoms and chains become graphite, so any other fragments can jam the face, and delay that by over 100 K. Near or below the simulated amounts of C* and N*, DFT's layers rebuild the face or react, so their saturation is unsure, and a real face may go on reacting.", "rev-vdW-DF2": 373.0, "RPBE": 373.0}]}, {"quantity": "the width of the film's window of self-limited growth up to 400 °C, in K (25 for each temperature in it)", "methods_and_checks": ["Our own mean-field simulations of thermal ALD on one face of the film, every 25 °C from 50 to 650 °C, with rate constants from plane-wave DFT: rev-vdW-DF2's structures and vibrations, and each functional's single points. Doses are 10 Pa of the precursor for 2 s and 100 Pa of each co-reactant for 10 s. optB88-vdW is close kin to rev-vdW-DF2, and RPBE has no dispersion, which can give a molecule a false barrier to landing. The model has only the film's own surface and buries free carbon only where a quantity says so, so it can miss the decomposition that ends a real window. It assumes that by-products never return, so that an uphill cycle can run, that a dose of Si or B limits itself, and that just one layer of a compound film can react in a cycle, and mixes freely. It also assumes that H and a co-reactant's own species don't crowd the precursor's, though in DFT's layers they do. Many windows rest on that, so a note gives rev-vdW-DF2's value with shared crowding where it differs. Each cycle has its own list of steps, whose choice can change a carbon-bearing precursor's growth hundreds of times, and decide whether there is any. A full layer can jam, since a step's products need their whole size in it, which can give a false lack of growth. Growth can be very sensitive to those sizes: making one residue 7% smaller cut one cycle's a hundredfold, and giving fragments that differ only in H their own sizes, in place of one, moved some onsets by over 200 K, in several functionals alike. Growth counts as the film's where it's near its composition, the precursor doesn't go on depositing with its residues, and no one foreign solid stays favoured, with over one atom a nm² of its foreign elements on the face, through all the doses (in unlimited growth, the precursor's) of the last cycle, or of most of the last ones where they swing. One usually is after some dose, so a real film may be impure. Growth doesn't count as self-limited where a longer dose of the precursor, or of a co-reactant with Al or Zn, was found to raise the deposit steeply, to several layers. All four functionals put every checked deposition from a halide, a carbonyl or RuO4 too far uphill, by about half of its enthalpy's mean size, so a lack of growth, or etching, may be false even where they agree. This model missed our pass mark against published processes (70% of each outcome right, and temperatures within 50 K, better than guessing their median and 75% in order). So did an earlier version, whose cases guided its changes. It ran at its own doses, on flat faces, and is fitted to no case, but wasn't built blind to any. Growth counted, self-limited or not, at any temperature that the paper tried, unless one foreign solid stayed favoured. The figures are rev-vdW-DF2's. Its new cases are too few for a pass. Of 6 processes that grew the metal, it grew it in 3, but all of those are just old cases with one more dose. In 6 that grew an oxide or a nitride, it grew no metal, but nothing else either. For 7 precursors, its temperatures of decomposition were a mean 219 K from the published ones (42% of the absolute temperature; +162 K with its sign), or 120 K (23%; +40 K) if their carbon can become graphite, against 85 K for guessing their median. Many of the published ones are only upper bounds, and one is disputed. On the old cases, which are no test of the changes, it grew the metal in 19 of the 24 that did (RPBE in 4, and rev-vdW-DF2 in 2 if every adsorbate crowds every other), and wrongly in 3 of the 11 that didn't. It was off by 78 K (16%; +58 K) in 18 lowest reported temperatures of growth, against 47 K for guessing, and by 267 K (50%; +255 K) in 8 of decomposition, or 126 K (24%; +37 K) with graphite, against 86 K. Temperatures outside 50 to 650 °C count as those ends, and without graphite 9 of the 15 precursors didn't decompose below 650 °C. Most of the processes that grew the metal burn the ligands of Ru, Rh or Ir, and none confirms the model's growth from a chloride, or of a silicide or an aluminide. The model also missed our pass mark on published processes for Co, Cu, Ni, Pt, W and four nitrides, with no silicide or aluminide among them. They were listed beforehand, but the model was then changed after runs on closely related cycles, and a few weren't calculated. In rev-vdW-DF2 it grew the metal in 13 of 15 that did (7 if every adsorbate crowds every other, and 4 in RPBE), though two of those were only a Cu precursor's own decomposition. The count stayed at 13 until more of nitrogen's steps were added, which made it 14, but that came after these results had been seen, so the gain is no test. It grew the metal in just 2 of 12 more that had been set aside as poorer tests. It grew a conducting nitride in 2 of 10 that did, and only from 450 °C. Of 28 that gave an oxide, another nitride or nothing, it wrongly grew the conductor in 11 (4 with that crowding), and nothing in 14. With O₂ or O₃ as the only co-reactant, all 12 processes of Co, Cu, Ni and W really gave oxides, but it gave the metal in 7. It was off by a mean 122 K (23% of the absolute temperature; +89 K with its sign) in 11 lowest reported temperatures of growth, most of all on the nitrides, against 79 K for guessing their median. In 11 temperatures of decomposition, many only bounds and none on Cu or Ni, it was off by 264 K (51%; +264 K), or 135 K (26%; +84 K) with graphite, against 66 K. Those figures count as 650 °C the 2 that didn't grow below that, and the 7 that didn't decompose (1 with graphite)."], "members": [{"member": "NiAl(100)", "note": "Any metal from the precursor by itself grows at this compound face's rates, though it would soon cover the face, so such growth may be false. As the precursor lands, a ligand already lets go of much of its hold on the metal, so its binding includes that, and its first barriers aren't those of the whole molecule. Whether a search finds such a form is partly chance, and can make similar precursors' binding differ by over 2 eV. The precursor's carbon has no sink in the model's main runs, so any that stays shuts the face, and limits the growth by assumption. A lack of deposition by the precursor alone, or a window's upper end, is therefore no sign that it's stable. In the other limit, if its carbon can also become graphite with no barrier, which may be too easy, the precursor alone first goes on depositing at 50 °C in rev-vdW-DF2. Only bare C atoms and chains become graphite, so any other fragments can jam the face, and delay that by over 100 K. Growth counts as self-limited at 275 °C in r²SCAN+rVV10, though it's unlimited at a lower temperature. Only thresholds tell the two apart, so it may still rise in step with the dose. ", "rev-vdW-DF2": 0.0, "r²SCAN+rVV10": 0.0, "optB88-vdW": 0.0, "RPBE": 0.0}, {"member": "NiAl(110)", "note": "Any metal from the precursor by itself grows at this compound face's rates, though it would soon cover the face, so such growth may be false. As the precursor lands, a ligand already lets go of much of its hold on the metal, so its binding includes that, and its first barriers aren't those of the whole molecule. Whether a search finds such a form is partly chance, and can make similar precursors' binding differ by over 2 eV. The precursor's carbon has no sink in the model's main runs, so any that stays shuts the face, and limits the growth by assumption. A lack of deposition by the precursor alone, or a window's upper end, is therefore no sign that it's stable. In the other limit, if its carbon can also become graphite with no barrier, which may be too easy, the precursor alone first goes on depositing at 75 °C in rev-vdW-DF2. Only bare C atoms and chains become graphite, so any other fragments can jam the face, and delay that by over 100 K. In rev-vdW-DF2 at 375 to 400 °C a dose converts or removes nearly all of the main solid in the one layer within reach, so with a deeper reach it might go on.", "rev-vdW-DF2": 0.0, "r²SCAN+rVV10": 0.0, "optB88-vdW": 0.0, "RPBE": 0.0}, {"member": "Ni₂Al₃(10-11)", "note": "Any metal from the precursor by itself grows at this compound face's rates, though it would soon cover the face, so such growth may be false. As the precursor lands, a ligand already lets go of much of its hold on the metal, so its binding includes that, and its first barriers aren't those of the whole molecule. Whether a search finds such a form is partly chance, and can make similar precursors' binding differ by over 2 eV. The precursor's carbon has no sink in the model's main runs, so any that stays shuts the face, and limits the growth by assumption. A lack of deposition by the precursor alone, or a window's upper end, is therefore no sign that it's stable. In the other limit, if its carbon can also become graphite with no barrier, which may be too easy, the precursor alone first goes on depositing at 100 °C in rev-vdW-DF2. Only bare C atoms and chains become graphite, so any other fragments can jam the face, and delay that by over 100 K. Growth counts as self-limited at 200 to 275 °C in rev-vdW-DF2, though it's unlimited at a lower temperature. Only thresholds tell the two apart, so it may still rise in step with the dose. At 200 °C in r²SCAN+rVV10; 100 °C in RPBE, where no growth is given, Ni starts to deposit within 200 more cycles, though perhaps not as the pure film. A functional was run so long at one temperature at most, so growth may start late at others too. In rev-vdW-DF2 at 325 and 375 to 400 °C a dose converts or removes nearly all of the main solid in the one layer within reach, so with a deeper reach it might go on. Near or below the simulated amounts of C* and N*, DFT's layers rebuild the face or react, so their saturation is unsure, and a real face may go on reacting.", "rev-vdW-DF2": 0.0, "r²SCAN+rVV10": 0.0, "optB88-vdW": 0.0, "RPBE": 0.0}], "agreement": {"margin": 25.0, "all methods but RPBE": {"on_each_member's_sign": {"agree": 0, "disagree": 0, "too_close_to_tell": 3}, "on_each_pair's_order": {"agree": 0, "disagree": 0, "too_close_to_tell": 3}}, "all methods": {"on_each_member's_sign": {"agree": 0, "disagree": 0, "too_close_to_tell": 3}, "on_each_pair's_order": {"agree": 0, "disagree": 0, "too_close_to_tell": 3}}, "r²SCAN+rVV10 against rev-vdW-DF2": {"on_each_member's_sign": {"agree": 0, "disagree": 0, "too_close_to_tell": 3}, "on_each_pair's_order": {"agree": 0, "disagree": 0, "too_close_to_tell": 3}, "mean_difference": 0.0, "mean_absolute_difference_as_percent_of_the_mean_size": null, "mean_absolute_difference_in_changes_between_members_as_percent_of_their_mean_size": null}, "optB88-vdW against rev-vdW-DF2": {"on_each_member's_sign": {"agree": 0, "disagree": 0, "too_close_to_tell": 3}, "on_each_pair's_order": {"agree": 0, "disagree": 0, "too_close_to_tell": 3}, "mean_difference": 0.0, "mean_absolute_difference_as_percent_of_the_mean_size": null, "mean_absolute_difference_in_changes_between_members_as_percent_of_their_mean_size": null}, "RPBE against rev-vdW-DF2": {"on_each_member's_sign": {"agree": 0, "disagree": 0, "too_close_to_tell": 3}, "on_each_pair's_order": {"agree": 0, "disagree": 0, "too_close_to_tell": 3}, "mean_difference": 0.0, "mean_absolute_difference_as_percent_of_the_mean_size": null, "mean_absolute_difference_in_changes_between_members_as_percent_of_their_mean_size": null}}}]}